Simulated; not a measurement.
{"property": "nucleation of a metal on a surface: a small cluster, flat against heaped", "metal": "Mo", "atoms": 2, "substrate": "Cu(100)", "series": ["Mo clusters on Cu(100), by the number of atoms", "Clusters of 2 atoms on Cu(100), by the metal", "Clusters of 2 Mo atoms, by the substrate"], "slab": "The slab was cut from the bulk crystal, and its lowest 32 atoms are held. Its cell has 80 atoms.", "method": "Plane-wave PAW DFT, with a dipole correction, a 3×3 k-mesh and 0.15 eV of Gaussian smearing, from which the energies are extrapolated to none. r²SCAN+rVV10 (cutoff 450 eV) chose the structures. RPBE (420 eV) and PBEsol (420 eV) relaxed those again wherever they give a value, with no wider search. Each of these has its own lattice constant. In the DFT code each final energy had a search for lower electronic states with collinear spins, which doesn't try every magnetic order. There is no spin–orbit, zero-point or thermal term, and no vibrations were calculated. The free atom is in each method's lowest state, which needn't be the real atom's.", "search": "The learned potentials PET-MAD-S v1.6.0 and PET-OMat-S v1.0.0 (with D3) relaxed 200 random, grown and altered starts, and any that split or came within 4.3 Å of its periodic image was dropped. r²SCAN+rVV10 at 450 eV on a 2×2 k-mesh shifted off Γ began to relax 2 of their low structures, and went on with 2, of which 1 had the full settings. A potential also chose some of the relaxations' steps, but every structure here ends on DFT's own forces (at most 0.06 eV/Å, or 0.08 in the other relaxed methods).", "definitions": "A cluster is heaped if an atom sits on top of others, or stands over 1.2 Å above one and clearly further from the slab, so an upright one counts. Any other is called flat, and can be tilted, puckered or even three-dimensional. Either may be a saddle. One under which a bond of the slab has parted counts apart, as reacted. Reactions, alloying and defects weren't searched for. But for their difference, the energies are of the lower of flat and heaped, and a positive binding is a gain.", "known_errors": "This method missed our own marks against measurements. In r²SCAN+rVV10, dimers' binding on metals had a median error of 47% (0.09 eV; always guessing the measured median gives 34%), too strong in 6 of 14, with the right sign in 10 of 11 changes over 0.1 eV. Lone atoms' binding, nearly all on metals, had a median error of 26% (0.53 eV; always guessing the measured median gives 15%), too strong in 21 of 26, with the right sign in 48 of 62 changes over 0.1 eV. Whether the flat cluster of six is the lower gave the observed wetting in 50 of 59 pairs, and wrongly said 'wets' in 9 and 'does not wet' in 0, while guessing that metals alone are wetted gets 50. No nitride, silica or passivated face was among these. A search of twice the effort from another seed, on 25 random pairs of this sort, ended over 0.1 eV lower for 8 of 129 structures and as much higher for 1 (by at most 1.2 eV, or 11% of that one's binding against free atoms). It found 6 forms that the first hadn't, and missed 3. With a denser mesh (and a metal one layer thicker) or a wider sheet, the binding per atom of 12 clusters of four against free atoms moved by at most 0.09 eV (2%). Heaped less flat moved by at most 0.11 eV (10% of its mean size), but for one case whose new search missed the lowest heap, by 2.0 eV.", "energies_eV": {"binding per atom, against lone adatoms": {"r²SCAN+rVV10": 1.08, "RPBE": 1.37, "PBEsol": 1.68}, "binding of the last atom, against a lone adatom": {"r²SCAN+rVV10": 2.15, "RPBE": 2.73, "PBEsol": 3.37}, "energy per atom over the bulk metal": {"r²SCAN+rVV10": 2.24, "RPBE": 2.11, "PBEsol": 2.28}, "binding per atom, against free atoms": {"r²SCAN+rVV10": 3.75, "RPBE": 3.54, "PBEsol": 4.84}}, "agreement_on_the_sign": {"binding per atom, against lone adatoms": "all 3 methods agree"}, "forms_not_found": {"heaped": "The potentials' search gave no heaped structure, so DFT tried none."}, "structures_in_r²SCAN+rVV10": {"surface_cell_ang": [[10.07, 0.0], [0.0, 10.07]], "flat": {"shape": "a line", "raised_atoms": 0, "distances_between_neighbours_ang": [2.06], "each_atom's_nearest_in_the_slab_ang": ["Cu 2.56, Cu 2.56, Cu 2.70, Cu 2.70", "Cu 2.56, Cu 2.56, Cu 2.70, Cu 2.70"], "heights_over_the_clean_slab's_highest_atom_but_H_ang": [1.88, 1.88], "largest_move_of_a_slab_atom_but_H_ang": 0.14, "bader_charge_e": 0.53, "atoms'_Hirshfeld_moments_muB": [1.2, -1.2], "moment_of_the_cell_muB": 0.0, "work_function_eV": 3.97, "binding_within_the_cluster_lifted_off_and_frozen_eV": 2.56, "binding_of_that_frozen_cluster_to_the_slab_eV": 4.93, "distance_to_its_periodic_image_ang": 8.0, "atoms_from_its_middle_ang": ["Mo 1.03 0.00 0.00", "Mo -1.03 0.00 0.00"], "nearest_slab_atoms_ang": ["Cu 0.00 -1.40 -1.88", "Cu 0.00 1.40 -1.88", "Cu 2.53 -1.27 -1.85", "Cu 2.53 1.27 -1.85", "Cu -2.54 -1.27 -1.85", "Cu -2.54 1.27 -1.85"]}}, "lone_adatom": {"binding_against_the_free_atom_eV": {"r²SCAN+rVV10": 2.67, "RPBE": 2.18, "PBEsol": 3.16}, "in_r²SCAN+rVV10": {"each_atom's_nearest_in_the_slab_ang": ["Cu 2.60, Cu 2.60, Cu 2.60, Cu 2.60"], "heights_over_the_clean_slab's_highest_atom_but_H_ang": [1.88], "largest_move_of_a_slab_atom_but_H_ang": 0.04, "bader_charge_e": 0.36, "atoms'_Hirshfeld_moments_muB": [4.0], "moment_of_the_cell_muB": 4.5, "work_function_eV": 4.07}}, "free_atom's_unpaired_electrons": {"r²SCAN+rVV10": 6.0, "RPBE": 6.0, "PBEsol": 6.0}, "bulk_metal_cohesive_energy_eV": {"r²SCAN+rVV10": 5.99, "RPBE": 5.65, "PBEsol": 7.12}, "clean_slab_in_r²SCAN+rVV10": {"work_function_eV": 4.6}, "run_times": ["search for a cluster's structures on the learned potential PET-MAD-S v1.6.0, 2 runs (81 to 82 atoms): 153 to 692 s each on 8 vCPUs (AMD EPYC).", "search for a cluster's structures on the learned potential PET-OMat-S v1.0.0, 2 runs (81 to 82 atoms): 103 to 388 s each on 8 vCPUs (AMD EPYC).", "r²SCAN+rVV10 points of a first look at a cluster (first steps chosen on PET-MAD-S v1.6.0, corrected to them), in the DFT code, 2 runs (81 to 82 atoms): 384 to 472 s each on 8 vCPUs (AMD EPYC).", "r²SCAN+rVV10 points of a first look at a cluster (first steps chosen on PET-OMat-S v1.0.0, corrected to them), in the DFT code, 2 runs (81 to 82 atoms): 336 to 525 s each on 8 vCPUs (AMD EPYC).", "r²SCAN+rVV10 points that relax a cluster (first steps chosen on PET-OMat-S v1.0.0, corrected to them), in the DFT code (82 atoms): 879 s on 8 vCPUs (AMD EPYC).", "r²SCAN+rVV10 points that relax a cluster, with the search for lower states (first steps chosen on PET-MAD-S v1.6.0, corrected to them), in the DFT code, 2 runs (81 to 82 atoms): 790 to 796 s each on 16 vCPUs (AMD EPYC, Intel Xeon).", "RPBE points that relax a cluster, with the search for lower states (first steps chosen on PET-MAD-S v1.6.0, corrected to them), in the DFT code, 2 runs (81 to 82 atoms): 463 to 934 s each on 16 vCPUs (AMD EPYC).", "PBEsol points that relax a cluster, with the search for lower states (first steps chosen on PET-MAD-S v1.6.0, corrected to them), in the DFT code, 2 runs (81 to 82 atoms): 587 to 759 s each on 16 vCPUs (AMD EPYC).", "r²SCAN+rVV10 single points of a cluster lifted off its slab, with the search for lower states, in the DFT code (2 atoms): 84 s on 8 vCPUs (AMD EPYC).", "r²SCAN+rVV10 relaxation of a bulk metal in the DFT code, 2 runs (1 atoms): 8 to 9 s each on 8 vCPUs (AMD EPYC).", "r²SCAN+rVV10 relaxation of a clean slab (80 atoms): 418 s on 16 vCPUs (AMD EPYC).", "test of whether clusters break a slab's bonds, on the learned potential PET-MAD-S v1.6.0 (84 atoms): 236 s on 4 vCPUs (AMD EPYC).", "test of whether clusters break a slab's bonds, on the learned potential PET-OMat-S v1.0.0 (84 atoms): 126 s on 4 vCPUs (AMD EPYC).", "r²SCAN+rVV10 points that relax a cluster (first steps chosen on PET-MAD-S v1.6.0, corrected to them), in the DFT code (81 atoms): 306 s on 8 vCPUs (AMD EPYC).", "r²SCAN+rVV10 points that relax a cluster, with the search for lower states (first steps chosen on PET-OMat-S v1.0.0, corrected to them), in the DFT code (81 atoms): 726 s on 16 vCPUs (AMD EPYC).", "RPBE relaxation of a bulk metal in the DFT code, 2 runs (1 atoms): 6 to 7 s each on 8 vCPUs (AMD EPYC).", "RPBE relaxation of a clean slab, 2 runs (80 atoms): 22 to 231 s each on 16 vCPUs (AMD EPYC).", "PBEsol relaxation of a bulk metal in the DFT code, 2 runs (1 atoms): 7 s each on 8 vCPUs (AMD EPYC).", "PBEsol relaxation of a clean slab, 2 runs (80 atoms): 21 to 212 s each on 16 vCPUs (AMD EPYC).", "r²SCAN+rVV10 single point of a clean slab, with the search for lower states, in the DFT code (80 atoms): 384 s on 16 vCPUs (AMD EPYC).", "r²SCAN+rVV10 states of a free atom in the DFT code (1 atoms): 25 s on 8 vCPUs (AMD EPYC).", "RPBE single point of a clean slab, with the search for lower states, in the DFT code (80 atoms): 235 s on 16 vCPUs (AMD EPYC).", "RPBE states of a free atom in the DFT code (1 atoms): 9 s on 8 vCPUs (AMD EPYC).", "PBEsol single point of a clean slab, with the search for lower states, in the DFT code (80 atoms): 212 s on 16 vCPUs (AMD EPYC).", "PBEsol states of a free atom in the DFT code (1 atoms): 10 s on 8 vCPUs (AMD EPYC)."]}